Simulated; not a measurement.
{"material": "Cmcm YGe(111) on Fm-3m LiF(100)", "family": "metals on semiconductors and insulators", "design": {"substrate": "LiF", "film": "YGe", "fit": 1}, "method": "One abrupt interface between two stoichiometric slabs in vacuum, at 0 K, with the film strained to the substrate. Indices are on the axes of each space group's standard setting. Each crystal was relaxed beforehand in r²SCAN+rVV10 in VASP. The learned potential PET-MAD ranked its faces and endings, and with D3 chose the arrangement, and but for magnetic metals and some other magnets set the film's thinning and inner displacements and each slab's far face, which DFT holds as they are. r²SCAN+rVV10 in our DFT code (PAW, 480 eV, dipole correction) relaxed up to 6 Å on each side of the interface, and the same atoms of each slab alone, for up to three pairs of endings. The values are those of the pair with the highest work of separation less the cost of its two cuts, which is the potential's less what the bare slabs gain in DFT. Band edges are those of the unstrained bulk crystals in HSE06, plus any spin–orbit shift from r²SCAN in VASP, lined up by the atoms' potentials in each slab's middle, and followed to the interface along any field there.", "check_against_measurements": {"summary": "The barriers were compared with published measurements on 249 pairs, whatever face was measured and with a pair's two barriers related by its measured gap, and were 0.45 eV off for electrons and 0.53 for holes (root mean square), with the largest misses on wide gaps. Their differences between two substrates under one metal beat predicting none, though for electrons only narrowly without the gaps of over 5 eV, but those between two metals on one substrate didn't: they were 0.44 eV off against 0.38, though 70% of those measured at 0.2 eV or more had the right sign. The works were compared with those of 62 pairs, mostly from liquid drops on ceramics or glass and then raised by 28% (the median by which the solid metals' calculated surface energies exceed their liquids' measured surface tensions), and were 0.76 J/m² too high on average, most of all on nitrides, SiC and diamond, and their differences were worse than predicting none (1.04 against 0.54 J/m²). The dipole is unchecked. Where two metals' barriers were calculated to differ by 0.65 eV or more, the measured difference was typically a third of that, so a ranking of metals is the calculation's, and may not hold in real contacts. The 25 electron barriers that were calculated at 0.6 eV or less, with 1.5 eV or more for holes, were 0.5 eV too low on average. About a fifth of the library was added after this comparison: most of its magnets, ordered alloys and semimetals, every crystal of over 24 atoms, and those with Pr, Nd or a noble gas. Eleven electron barriers with those metals, seven of them Cr's, were then 0.77 eV off, or 0.43 without Cr on BN, which was 2.2 eV too low. Three more were stopped unfinished.", "properties": {"electron barrier": {"bar": "missed, with an error in a change of substrate of 0.63 eV, against a bar of 0.40 and 1.31 for predicting no change", "least_change_taken_as_resolved": "0.65 eV"}, "hole barrier": {"bar": "missed, with an error in a change of substrate of 0.80 eV, against a bar of 0.40 and 1.71 for predicting no change", "least_change_taken_as_resolved": "0.8 eV"}}, "failed": {"a barrier's change between two metals on one substrate": "an error of 0.44 eV, against a bar of 0.40 and 0.38 for predicting no change", "work of separation": "an error in a change of 1.04 J/m², against a bar of 0.45 and 0.54 for predicting no change"}}, "known_limit": "Against measurements of liquid metals on crystals with a gap, this method's works of separation did worse than predicting no change. They are those of ideal, clean faces, and can be many times the measured ones, above all on diamond, SiC and nitrides. Our DFT code often warns that a k-mesh, which is shifted off Γ, lacks the crystal's symmetry. For 107 bulk crystals with that warning, the HSE06 gaps were within 0.1 eV of VASP's. Its effect on the slabs is untested.", "warnings": ["Nothing tests how far the two crystals would react in time, or whether this interface could be grown. Other faces, endings or oxygen contents can give very different values."], "substrate": {"formula": "LiF", "space_group": "Fm-3m", "lattice_lengths_A": [3.966, 3.966, 3.966], "face": "(100)", "cells_in_the_ending": 1, "outer_planes_before_relaxing": "LiF, LiF at 2.0 Å", "on_the_relaxed_bare_face": "each element's outermost atom lies at a depth of 0.0 Å for F and 0.1 Å for Li", "hse06_gap_eV": 11.85, "r2scan_rvv10_gap_without_spin_orbit_coupling_eV": 10.43, "spin_orbit_coupling_included": false, "bare_ionisation_energy_eV": 9.3, "bare_electron_affinity_eV": -2.55}, "film": {"formula": "YGe", "space_group": "Cmcm", "lattice_lengths_A": [4.276, 10.685, 3.942], "face": "(111)", "cells_in_the_ending": 1, "outer_planes_before_relaxing": "YGe, YGe at 0.8 Å, YGe at 2.9 Å", "on_the_relaxed_bare_face": "each element's outermost atom lies at a depth of 0.0 Å for Ge and 0.3 Å for Y", "note": "The lattice lengths are the unstrained crystal's, and the bare levels the strained film's.", "bare_work_function_eV": 3.73}, "fit": "2 cells of YGe(111) on 8 of LiF(100), with [1-10] along [011], in 62.9 Å² and 184 atoms; the film is strained by +0.8% and −3.0% in the plane and +0.5% along its normal", "values": {"electron_barrier_eV": 4.6, "hole_barrier_eV": 7.25, "work_of_separation_J_per_m2": 0.43, "shortest_distance_across_A": 2.36, "interface_dipole_eV": 1.69}, "standard_errors": {}, "definitions": {"electron_barrier_eV": "The substrate's conduction edge less the Fermi level.", "hole_barrier_eV": "The Fermi level less the substrate's valence edge.", "work_of_separation_J_per_m2": "The energy to part the interface into two relaxed slabs, with the film still strained.", "shortest_distance_across_A": "The shortest distance between an atom of the substrate and one of the film.", "interface_dipole_eV": "How far joining raises the film's levels against the substrate's, from where a common vacuum level puts them."}, "search": ["the learned potential PET-MAD, with D3's dispersion, relaxed 32 placings, and has a work of separation of 0.89 J/m² for this one", "LiF ends, before relaxing and in one cell of its face, in LiF, LiF at 2.0 Å", "YGe ends, before relaxing and in one cell of its face, in YGe, YGe at 0.8 Å, YGe at 2.9 Å"], "other_endings": [], "bonding": "shortest distance across 2.36 Å (Y–F, the film's atom first); contacts within 1.17 times their covalent radii and 0.7 Å of both atoms' shortest: Y–F 3.2 per nm² at 2.36–2.37 Å", "structure": {"cell_A": [[-5.609, 0.0, 0.0], [-2.805, -11.219, 0.0], [0.0, 0.0, 44.8]], "symbols": "Li F Li F Li F Li F Li F Li F Li F Li F Li F Li F Li F Li F Li F Li F Li F Li F Li F Li F Li F Li F Li F Li F Li F Li F Li F Li F Li F Li F Li F Li F Li F Li F Li F Li F Li F Li F Li F Li F Li F Li F Li F Li F Li F Li F Li F Li F Li F Li F Li F Li F Li F Li F Li F Li F Li F Li F Li F Li F Li F Li F Li F Li F Li F Li F Li F Li F Li F Li F Li F Li F Li F Li F Ge Y Y Ge Ge Y Y Ge Ge Y Y Ge Ge Y Y Ge Ge Y Y Ge Ge Y Y Ge Ge Y Y Ge Ge Y Y Ge Ge Y Y Ge Ge Y Y Ge", "substrate_atoms": 144, "positions_from_the_learned_potential_A": [[-5.61, -8.42, 7.01], [-4.2, -7.01, 6.93], [-4.2, -7.01, 8.95], [-5.61, -8.41, 8.96], [-5.61, -8.41, 10.95], [-4.21, -7.01, 10.95], [-4.21, -7.01, 12.93], [-5.61, -8.41, 12.93], [-5.61, -8.41, 14.91], [-4.21, -7.01, 14.91], [-4.21, -7.01, 16.9], [-5.61, -8.41, 16.9], [-5.62, -8.41, 18.83], [-4.21, -7.0, 18.93], [-4.2, -7.02, 20.86], [-5.58, -8.44, 20.95], [-5.66, -8.36, 22.92], [-4.15, -7.01, 22.82], [-5.61, -5.61, 7.01], [-4.2, -4.21, 6.93], [-4.2, -4.21, 8.95], [-5.61, -5.61, 8.96], [-5.61, -5.61, 10.95], [-4.21, -4.21, 10.95], [-4.21, -4.21, 12.93], [-5.61, -5.61, 12.93], [-5.61, -5.61, 14.91], [-4.21, -4.21, 14.91], [-4.21, -4.21, 16.9], [-5.61, -5.61, 16.9], [-5.61, -5.61, 18.83], [-4.2, -4.19, 18.91], [-4.21, -4.19, 20.77], [-5.61, -5.55, 20.96], [-5.61, -5.75, 22.83], [-4.48, -4.22, 23.53], [-5.61, -2.81, 7.01], [-4.2, -1.4, 6.93], [-4.2, -1.4, 8.95], [-5.61, -2.81, 8.96], [-5.61, -2.8, 10.95], [-4.21, -1.4, 10.95], [-4.21, -1.4, 12.93], [-5.61, -2.8, 12.93], [-5.61, -2.8, 14.91], [-4.21, -1.4, 14.91], [-4.21, -1.4, 16.9], [-5.61, -2.8, 16.9], [-5.62, -2.79, 18.82], [-4.2, -1.42, 18.94], [-4.19, -1.41, 20.86], [-5.6, -2.83, 20.99], [-5.62, -2.65, 22.85], [-4.21, -1.38, 23.08], [-2.8, -8.42, 7.01], [-7.01, -7.01, 6.93], [-7.01, -7.01, 8.95], [-2.8, -8.41, 8.96], [-2.8, -8.41, 10.95], [-7.01, -7.01, 10.95], [-7.01, -7.01, 12.93], [-2.8, -8.41, 12.93], [-2.8, -8.41, 14.91], [-7.01, -7.01, 14.91], [-7.01, -7.01, 16.9], [-2.8, -8.41, 16.9], [-2.8, -8.41, 18.83], [-7.01, -7.0, 18.93], [-7.01, -7.01, 20.85], [-2.82, -8.45, 20.91], [-2.74, -8.38, 22.82], [-7.04, -7.0, 22.8], [-2.8, -5.61, 7.01], [-1.4, -4.21, 6.93], [-1.4, -4.21, 8.95], [-2.8, -5.61, 8.96], [-2.8, -5.61, 10.95], [-1.4, -4.21, 10.95], [-1.4, -4.21, 12.93], [-2.8, -5.61, 12.93], [-2.8, -5.61, 14.91], [-1.4, -4.21, 14.91], [-1.4, -4.21, 16.9], [-2.8, -5.61, 16.9], [-2.81, -5.61, 18.83], [-1.41, -4.19, 18.92], [-1.42, -4.19, 20.8], [-2.81, -5.54, 20.97], [-2.78, -5.66, 22.87], [-1.42, -4.26, 23.41], [-2.8, -2.81, 7.01], [-1.4, -1.4, 6.93], [-1.4, -1.4, 8.95], [-2.8, -2.81, 8.96], [-2.8, -2.8, 10.95], [-1.4, -1.4, 10.95], [-1.4, -1.4, 12.93], [-2.8, -2.8, 12.93], [-2.8, -2.8, 14.91], [-1.4, -1.4, 14.91], [-1.4, -1.4, 16.9], [-2.8, -2.8, 16.9], [-2.8, -2.8, 18.81], [-1.41, -1.42, 18.94], [-1.42, -1.4, 20.87], [-2.83, -2.85, 21.08], [-2.74, -2.69, 23.14], [-1.39, -1.34, 22.77], [-2.8, -0.0, 7.01], [-4.2, -9.82, 6.93], [-4.2, -9.81, 8.95], [-2.8, -0.0, 8.96], [-2.8, 0.0, 10.95], [-4.21, -9.82, 10.95], [-4.21, -9.82, 12.93], [-2.8, 0.0, 12.93], [-2.8, 0.0, 14.91], [-4.21, -9.82, 14.91], [-4.21, -9.82, 16.9], [-2.8, 0.0, 16.9], [-5.62, -11.21, 18.82], [-4.21, -9.82, 18.88], [-4.21, -9.81, 20.72], [-5.6, -11.2, 20.93], [-2.84, -0.02, 22.84], [-4.2, -9.82, 23.48], [-5.61, -0.0, 7.01], [-7.01, -9.82, 6.93], [-7.01, -9.81, 8.95], [-5.61, -0.0, 8.96], [0.0, 0.0, 10.95], [-7.01, -9.82, 10.95], [-7.01, -9.82, 12.93], [0.0, 0.0, 12.93], [0.0, 0.0, 14.91], [-7.01, -9.82, 14.91], [-7.01, -9.82, 16.9], [0.0, 0.0, 16.9], [-5.6, -0.0, 18.84], [-7.01, -9.82, 18.92], [-7.0, -9.81, 20.86], [-2.8, -11.2, 20.93], [-5.57, -0.01, 22.85], [-7.0, -9.81, 22.9], [-4.54, -9.18, 37.87], [-5.83, -6.47, 37.63], [-3.1, -4.22, 37.05], [-3.04, -7.22, 37.03], [-4.58, -6.3, 35.01], [-4.43, -9.25, 34.87], [-7.29, -7.09, 34.26], [-2.91, -4.42, 34.11], [-3.1, -9.13, 32.23], [-4.35, -6.47, 32.08], [-1.59, -4.31, 31.45], [-7.06, -7.26, 31.3], [-3.03, -6.33, 29.43], [-2.88, -9.3, 29.25], [-5.73, -7.13, 28.67], [-1.37, -4.46, 28.46], [-7.14, -9.13, 26.48], [-2.85, -6.51, 26.55], [-5.77, -4.24, 25.5], [-5.62, -7.15, 25.75], [-5.94, -3.57, 37.87], [-1.62, -0.86, 37.63], [-7.31, -9.83, 37.05], [-4.44, -1.61, 37.03], [-0.37, -0.69, 35.01], [-5.83, -3.64, 34.87], [-3.08, -1.48, 34.26], [-7.12, -10.03, 34.11], [-4.5, -3.52, 32.23], [-5.76, -0.86, 32.08], [-5.8, -9.92, 31.45], [-2.85, -1.65, 31.3], [-4.43, -0.73, 29.4], [-4.28, -3.69, 29.25], [-1.52, -1.51, 28.68], [-5.59, -10.08, 28.49], [-2.92, -3.53, 26.54], [-4.24, -0.9, 26.47], [-4.34, -9.83, 25.75], [-1.4, -1.55, 25.77]], "relaxed_positions_A": [[-5.61, -8.42, 7.01], [-4.2, -7.01, 6.93], [-4.2, -7.01, 8.95], [-5.61, -8.41, 8.96], [-5.61, -8.41, 10.95], [-4.21, -7.01, 10.95], [-4.21, -7.01, 12.93], [-5.61, -8.41, 12.93], [-5.61, -8.41, 14.91], [-4.21, -7.01, 14.91], [-4.21, -7.01, 16.9], [-5.61, -8.41, 16.9], [-5.62, -8.41, 18.89], [-4.22, -7.01, 18.89], [-4.23, -7.02, 20.89], [-5.6, -8.44, 20.89], [-5.68, -8.34, 23.05], [-4.2, -7.0, 22.78], [-5.61, -5.61, 7.01], [-4.2, -4.21, 6.93], [-4.2, -4.21, 8.95], [-5.61, -5.61, 8.96], [-5.61, -5.61, 10.95], [-4.21, -4.21, 10.95], [-4.21, -4.21, 12.93], [-5.61, -5.61, 12.93], [-5.61, -5.61, 14.91], [-4.21, -4.21, 14.91], [-4.21, -4.21, 16.9], [-5.61, -5.61, 16.9], [-5.63, -5.6, 18.89], [-4.22, -4.21, 18.86], [-4.23, -4.19, 20.76], [-5.62, -5.56, 20.91], [-5.68, -5.72, 22.88], [-4.61, -4.23, 23.6], [-5.61, -2.81, 7.01], [-4.2, -1.4, 6.93], [-4.2, -1.4, 8.95], [-5.61, -2.81, 8.96], [-5.61, -2.8, 10.95], [-4.21, -1.4, 10.95], [-4.21, -1.4, 12.93], [-5.61, -2.8, 12.93], [-5.61, -2.8, 14.91], [-4.21, -1.4, 14.91], [-4.21, -1.4, 16.9], [-5.61, -2.8, 16.9], [-5.63, -2.8, 18.89], [-4.22, -1.4, 18.9], [-4.2, -1.42, 20.92], [-5.61, -2.83, 20.92], [-5.7, -2.71, 22.9], [-4.21, -1.42, 22.91], [-2.8, -8.42, 7.01], [-7.01, -7.01, 6.93], [-7.01, -7.01, 8.95], [-2.8, -8.41, 8.96], [-2.8, -8.41, 10.95], [-7.01, -7.01, 10.95], [-7.01, -7.01, 12.93], [-2.8, -8.41, 12.93], [-2.8, -8.41, 14.91], [-7.01, -7.01, 14.91], [-7.01, -7.01, 16.9], [-2.8, -8.41, 16.9], [-2.81, -8.41, 18.88], [-7.02, -7.01, 18.9], [-7.03, -7.02, 20.87], [-2.84, -8.45, 20.88], [-2.78, -8.39, 22.88], [-7.07, -7.01, 22.77], [-2.8, -5.61, 7.01], [-1.4, -4.21, 6.93], [-1.4, -4.21, 8.95], [-2.8, -5.61, 8.96], [-2.8, -5.61, 10.95], [-1.4, -4.21, 10.95], [-1.4, -4.21, 12.93], [-2.8, -5.61, 12.93], [-2.8, -5.61, 14.91], [-1.4, -4.21, 14.91], [-1.4, -4.21, 16.9], [-2.8, -5.61, 16.9], [-2.81, -5.6, 18.89], [-1.41, -4.2, 18.89], [-1.46, -4.18, 20.95], [-2.86, -5.57, 20.89], [-2.81, -5.66, 22.88], [-1.57, -4.2, 22.95], [-2.8, -2.81, 7.01], [-1.4, -1.4, 6.93], [-1.4, -1.4, 8.95], [-2.8, -2.81, 8.96], [-2.8, -2.8, 10.95], [-1.4, -1.4, 10.95], [-1.4, -1.4, 12.93], [-2.8, -2.8, 12.93], [-2.8, -2.8, 14.91], [-1.4, -1.4, 14.91], [-1.4, -1.4, 16.9], [-2.8, -2.8, 16.9], [-2.81, -2.8, 18.89], [-1.41, -1.4, 18.89], [-1.44, -1.41, 20.86], [-2.86, -2.82, 20.86], [-2.74, -2.68, 23.26], [-1.42, -1.35, 22.71], [-2.8, -0.0, 7.01], [-4.2, -9.82, 6.93], [-4.2, -9.81, 8.95], [-2.8, -0.0, 8.96], [-2.8, 0.0, 10.95], [-4.21, -9.82, 10.95], [-4.21, -9.82, 12.93], [-2.8, 0.0, 12.93], [-2.8, 0.0, 14.91], [-4.21, -9.82, 14.91], [-4.21, -9.82, 16.9], [-2.8, 0.0, 16.9], [-5.63, -11.22, 18.88], [-4.21, -9.82, 18.86], [-4.22, -9.81, 20.76], [-5.61, -11.18, 20.88], [-2.84, -0.03, 22.89], [-4.18, -9.83, 23.46], [-5.61, -0.0, 7.01], [-7.01, -9.82, 6.93], [-7.01, -9.81, 8.95], [-5.61, -0.0, 8.96], [0.0, 0.0, 10.95], [-7.01, -9.82, 10.95], [-7.01, -9.82, 12.93], [0.0, 0.0, 12.93], [0.0, 0.0, 14.91], [-7.01, -9.82, 14.91], [-7.01, -9.82, 16.9], [0.0, 0.0, 16.9], [-5.6, -0.0, 18.89], [-7.02, -9.81, 18.88], [-7.01, -9.81, 20.91], [-2.82, -11.19, 20.89], [-5.59, -0.04, 22.88], [-7.01, -9.83, 22.85], [-4.43, -9.16, 37.94], [-5.72, -6.45, 37.71], [-3.0, -4.21, 37.12], [-2.93, -7.2, 37.1], [-4.47, -6.29, 35.08], [-4.32, -9.24, 34.94], [-7.18, -7.07, 34.33], [-2.81, -4.41, 34.18], [-2.99, -9.11, 32.3], [-4.24, -6.45, 32.15], [-1.48, -4.3, 31.52], [-6.95, -7.25, 31.37], [-2.94, -6.32, 29.49], [-2.77, -9.27, 29.32], [-5.63, -7.12, 28.72], [-1.25, -4.45, 28.56], [-7.07, -9.17, 26.49], [-2.74, -6.53, 26.63], [-5.58, -4.27, 25.76], [-5.56, -7.21, 25.77], [-5.83, -3.55, 37.94], [-1.52, -0.85, 37.71], [-7.2, -9.82, 37.12], [-4.33, -1.59, 37.1], [-0.26, -0.68, 35.08], [-5.72, -3.63, 34.94], [-2.97, -1.46, 34.33], [-7.01, -10.02, 34.18], [-4.39, -3.5, 32.3], [-5.65, -0.85, 32.15], [-5.69, -9.91, 31.52], [-2.74, -1.64, 31.37], [-4.34, -0.71, 29.48], [-4.16, -3.66, 29.31], [-1.42, -1.5, 28.72], [-5.47, -10.07, 28.57], [-2.79, -3.57, 26.57], [-4.14, -0.93, 26.59], [-4.25, -9.87, 25.82], [-1.34, -1.61, 25.74]], "largest_force_eV_per_A": 0.044}, "run_times": ["structure search with the learned potential PET-MAD and D3 (184 atoms): 270 s on 16 vCPUs (AMD EPYC).", "r²SCAN+rVV10 potentials and edges of a bulk crystal in our DFT code (2 atoms): 4 s on 16 vCPUs (AMD EPYC).", "HSE06 band edges of a bulk crystal in our DFT code (2 atoms): 4 s on 16 vCPUs (AMD EPYC).", "r²SCAN+rVV10 relaxation of a slab in our DFT code (184 atoms): 1,298 s on 16 vCPUs (AMD EPYC).", "r²SCAN+rVV10 single point of a slab in our DFT code, 3 runs (40 to 184 atoms): 53 to 260 s each on 16 vCPUs (AMD EPYC).", "r²SCAN+rVV10 relaxation of a slab in our DFT code, 2 runs (40 to 144 atoms): 31 to 123 s each on 16 vCPUs (AMD EPYC, Intel Xeon)."]}